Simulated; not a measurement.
{"formula": "FrLiSO3·2H2O", "space_group": "Cm", "property": "effective masses", "method": {"name": "r²SCAN without spin–orbit coupling or phonons, as the bare bands' conductivity masses, averaged over each edge's carriers at 300 K", "program": "The DFT code and BoltzTraP2 26.3.1"}, "notes": ["A carrier's mass is the harmonic mean over directions.", "The distance to the next band is the least at one k-point, among the states within 0.1 eV of the edge.", "Values are capped at 50 mₑ. A heavier mass is only rough, and the interpolation's noise can make it far too light.", "Coordinates of k are in the reciprocal axes of the conventional cell.", "The remaining notes are on the crystal's structure and ground state.", "Nearly all the compounds of Fr from which the hull is built are copies of like elements' compounds, so a missing competing phase is likelier than usual.", "The gap in r²SCAN is typically 20 to 30% too narrow, by our tests."], "caution": "Some of these results are doubtful; see the notes after them.", "structure": {"cell": {"a": 12.153, "b": 5.703, "c": 4.777, "beta": 109.08}, "sites": [["Fr", "2a", 0, 0, 0], ["Li", "2a", 0.3255, 0, 0.3859], ["H", "2a", 0.5433, 0, 0.4413], ["H", "2a", 0.5454, 0, 0.7757], ["H", "4b", 0.2442, 0.1338, 0.7965], ["S", "2a", 0.7409, 0, 0.2869], ["O", "2a", 0.2361, 0, 0.6623], ["O", "2a", 0.4939, 0, 0.5685], ["O", "2a", 0.6073, 0, 0.1631], ["O", "4b", 0.2785, 0.2856, 0.1468]], "relaxed_in": "r²SCAN", "starting_structure": "a guess, made by putting other elements into another crystal's structure, with its cell estimated from like compounds, by learned potentials and a fit to DFT's volumes"}, "values": {"electron_mass_mₑ": 0.89, "electron_masses_by_direction_mₑ": {"at 4° from c": 0.49, "along b": 0.93, "at 4° from the normal to the bc plane": 4.0}, "electron_density_of_states_mass_mₑ": 1.3, "effective_density_of_conduction_states_at_300_K_per_cm3": 3.6e+19, "conduction_bottom_at": "Γ", "distance_to_the_next_conduction_band_eV": 1.04, "hole_mass_mₑ": 5.2, "hole_masses_by_direction_mₑ": {"along c": 1.9, "normal to the bc plane": 30, "along b": "over 50"}, "hole_density_of_states_mass_mₑ": 7.8, "effective_density_of_valence_states_at_300_K_per_cm3": 5.5e+20, "valence_top_at": "zone-boundary point k = (1, 0, −0.5)", "distance_to_the_next_valence_band_eV": 0.83}, "ground_state": {"method": "r²SCAN", "program": "dft", "energy_above_hull_meV_per_atom": 47, "magnetic_order": "none"}, "notes_on_the_results": {"notes": ["Holes, whose edge lies at the zone-boundary point k = (1, 0, −0.5): 1.89 mₑ along c, 30.2 normal to the bc plane and 62 along b, with a harmonic mean of 5.20. Their density-of-states mass, with all bands and valleys, is 7.81 mₑ. At the edge's own wavevector, the next band lies 0.92 eV lower. Among the states within 0.1 eV of the edge, that vertical distance falls to about 0.83 eV."], "on_the_method": {"known_error": "We have no test on bands as narrow as its holes', whose masses depend strongly on the functional, and whose real carriers often hop as small polarons, while in our tests the electrons' masses of 12 semiconductors were 8% off HSE06's."}}, "run_times": {"this_property": ["r²SCAN single point with band energies (12 atoms, 60 k-points, bands at 104 k-points): 33 s on 4 vCPUs (Intel Xeon).", "r²SCAN single point with band energies, 4 runs (12 atoms, 60 k-points): from 11 s to 16 s (both of those: bands at 320 k-points) on 16 vCPUs (Intel Xeon), summing to 54 s.", "BoltzTraP2, band interpolation and Boltzmann transport (12 atoms, 2 bands, 623 irreducible k-points): 6 s on 4 vCPUs (Intel Xeon).", "Together these used 17 vCPU-minutes."]}}